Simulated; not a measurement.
{"series": "Paramagnetic defects on a site of O in crystalline InGaZnO₄, with Ga and Zn ordered in rows, at the charge +3", "what_changes": "what is there (a small v is a vacancy)", "about": "These values are gathered from the members' own records, and the series may have further members that aren't given here. A pair of members is compared in the methods that have both. The methods disagree on it if two put it in opposite orders, each by more than any stated margin, and it's otherwise too close to tell if one is within that margin. Signs are counted likewise. A percentage is null where the mean size is within the margin. Agreement between methods doesn't show that they're right.", "quantities": [{"quantity": "the principal hyperfine coupling of ⁶⁹Ga, for the shell and along the axis where it's largest in HSE06, in MHz", "methods_and_checks": ["These are calculated by DFT in VASP, in HSE06, a dielectric-dependent PBE0, r²SCAN and PBEsol, all at HSE06's static structure, with no spin–orbit coupling. Even in the hybrids, a small isotropic part can be off by tens of per cent or more for that reason, as each record's tests on radicals show. Each cell has one k-point. For the same spin density a coupling goes as 1/S. Against measured couplings, HSE06's median error in size was 7% for nuclei other than transition-metal guests' own, which passed our check, and 39% for those, which missed it: d³ and d⁵ ions were too small, and the d⁷ and d⁸ ions of Co, Ni and Cu too large."], "members": [{"member": "S_O, S = 1/2", "note": "on site 4 of O's 4 kinds (3 In and 1 Zn at a mean 2.12 Å in the crystal); never the lowest charge", "HSE06": -4.84, "DD-PBE0": -4.87, "r²SCAN": -6.44, "PBEsol": -5.89}, {"member": "Se_O, S = 1/2", "note": "on site 2 of O's 4 kinds (1 Ga and 3 In at a mean 2.15 Å in the crystal); never the lowest charge", "HSE06": -31.1, "DD-PBE0": -31.3, "r²SCAN": -30.9, "PBEsol": -15.4}], "agreement": {"margin": 1.0, "all methods": {"on_each_member's_sign": {"agree": 2, "disagree": 0}, "on_each_pair's_order": {"agree": 1, "disagree": 0}}, "DD-PBE0 against HSE06": {"on_each_member's_sign": {"agree": 2, "disagree": 0}, "on_each_pair's_order": {"agree": 1, "disagree": 0}, "mean_difference": -0.115, "mean_absolute_difference_as_percent_of_the_mean_size": 0.6, "mean_absolute_difference_in_changes_between_members_as_percent_of_their_mean_size": 0.6}, "r²SCAN against HSE06": {"on_each_member's_sign": {"agree": 2, "disagree": 0}, "on_each_pair's_order": {"agree": 1, "disagree": 0}, "mean_difference": -0.7, "mean_absolute_difference_as_percent_of_the_mean_size": 5.0, "mean_absolute_difference_in_changes_between_members_as_percent_of_their_mean_size": 6.9}, "PBEsol against HSE06": {"on_each_member's_sign": {"agree": 2, "disagree": 0}, "on_each_pair's_order": {"agree": 1, "disagree": 0}, "mean_difference": 7.33, "mean_absolute_difference_as_percent_of_the_mean_size": 46.6, "mean_absolute_difference_in_changes_between_members_as_percent_of_their_mean_size": 63.8}}}, {"quantity": "the principal hyperfine coupling of ¹¹⁵In, for the shell and along the axis where it's largest in HSE06, in MHz", "methods_and_checks": ["These are calculated by DFT in VASP, in HSE06, a dielectric-dependent PBE0, r²SCAN and PBEsol, all at HSE06's static structure, with no spin–orbit coupling. Even in the hybrids, a small isotropic part can be off by tens of per cent or more for that reason, as each record's tests on radicals show. Each cell has one k-point. For the same spin density a coupling goes as 1/S. Against measured couplings, HSE06's median error in size was 7% for nuclei other than transition-metal guests' own, which passed our check, and 39% for those, which missed it: d³ and d⁵ ions were too small, and the d⁷ and d⁸ ions of Co, Ni and Cu too large."], "members": [{"member": "S_O, S = 1/2", "note": "on site 4 of O's 4 kinds (3 In and 1 Zn at a mean 2.12 Å in the crystal); never the lowest charge", "HSE06": -58.9, "DD-PBE0": -57.8, "r²SCAN": -60.7, "PBEsol": -51.9}, {"member": "Se_O, S = 1/2", "note": "on site 2 of O's 4 kinds (1 Ga and 3 In at a mean 2.15 Å in the crystal); never the lowest charge", "HSE06": 55.5, "DD-PBE0": 55.9, "r²SCAN": 67.0, "PBEsol": 98.8}], "agreement": {"margin": 1.0, "all methods": {"on_each_member's_sign": {"agree": 2, "disagree": 0}, "on_each_pair's_order": {"agree": 1, "disagree": 0}}, "DD-PBE0 against HSE06": {"on_each_member's_sign": {"agree": 2, "disagree": 0}, "on_each_pair's_order": {"agree": 1, "disagree": 0}, "mean_difference": 0.75, "mean_absolute_difference_as_percent_of_the_mean_size": 1.3, "mean_absolute_difference_in_changes_between_members_as_percent_of_their_mean_size": 0.6}, "r²SCAN against HSE06": {"on_each_member's_sign": {"agree": 2, "disagree": 0}, "on_each_pair's_order": {"agree": 1, "disagree": 0}, "mean_difference": 4.85, "mean_absolute_difference_as_percent_of_the_mean_size": 11.6, "mean_absolute_difference_in_changes_between_members_as_percent_of_their_mean_size": 11.6}, "PBEsol against HSE06": {"on_each_member's_sign": {"agree": 2, "disagree": 0}, "on_each_pair's_order": {"agree": 1, "disagree": 0}, "mean_difference": 25.1, "mean_absolute_difference_as_percent_of_the_mean_size": 44.0, "mean_absolute_difference_in_changes_between_members_as_percent_of_their_mean_size": 31.7}}}, {"quantity": "the principal hyperfine coupling of ¹⁷O, for the shell and along the axis where it's largest in HSE06, in MHz", "methods_and_checks": ["These are calculated by DFT in VASP, in HSE06, a dielectric-dependent PBE0, r²SCAN and PBEsol, all at HSE06's static structure, with no spin–orbit coupling. Even in the hybrids, a small isotropic part can be off by tens of per cent or more for that reason, as each record's tests on radicals show. Each cell has one k-point. For the same spin density a coupling goes as 1/S. Against measured couplings, HSE06's median error in size was 7% for nuclei other than transition-metal guests' own, which passed our check, and 39% for those, which missed it: d³ and d⁵ ions were too small, and the d⁷ and d⁸ ions of Co, Ni and Cu too large."], "members": [{"member": "S_O, S = 1/2", "note": "on site 4 of O's 4 kinds (3 In and 1 Zn at a mean 2.12 Å in the crystal); never the lowest charge", "HSE06": -190.0, "DD-PBE0": -190.0, "r²SCAN": -192.0, "PBEsol": -148.0}, {"member": "Se_O, S = 1/2", "note": "on site 2 of O's 4 kinds (1 Ga and 3 In at a mean 2.15 Å in the crystal); never the lowest charge", "HSE06": -216.0, "DD-PBE0": -216.0, "r²SCAN": -221.0, "PBEsol": -169.0}], "agreement": {"margin": 1.0, "all methods": {"on_each_member's_sign": {"agree": 2, "disagree": 0}, "on_each_pair's_order": {"agree": 1, "disagree": 0}}, "DD-PBE0 against HSE06": {"on_each_member's_sign": {"agree": 2, "disagree": 0}, "on_each_pair's_order": {"agree": 1, "disagree": 0}, "mean_difference": 0.0, "mean_absolute_difference_as_percent_of_the_mean_size": 0.0, "mean_absolute_difference_in_changes_between_members_as_percent_of_their_mean_size": 0.0}, "r²SCAN against HSE06": {"on_each_member's_sign": {"agree": 2, "disagree": 0}, "on_each_pair's_order": {"agree": 1, "disagree": 0}, "mean_difference": -3.5, "mean_absolute_difference_as_percent_of_the_mean_size": 1.7, "mean_absolute_difference_in_changes_between_members_as_percent_of_their_mean_size": 11.5}, "PBEsol against HSE06": {"on_each_member's_sign": {"agree": 2, "disagree": 0}, "on_each_pair's_order": {"agree": 1, "disagree": 0}, "mean_difference": 44.5, "mean_absolute_difference_as_percent_of_the_mean_size": 21.9, "mean_absolute_difference_in_changes_between_members_as_percent_of_their_mean_size": 19.2}}}, {"quantity": "the principal hyperfine coupling of ⁶⁷Zn, for the shell and along the axis where it's largest in HSE06, in MHz", "methods_and_checks": ["These are calculated by DFT in VASP, in HSE06, a dielectric-dependent PBE0, r²SCAN and PBEsol, all at HSE06's static structure, with no spin–orbit coupling. Even in the hybrids, a small isotropic part can be off by tens of per cent or more for that reason, as each record's tests on radicals show. Each cell has one k-point. For the same spin density a coupling goes as 1/S. Against measured couplings, HSE06's median error in size was 7% for nuclei other than transition-metal guests' own, which passed our check, and 39% for those, which missed it: d³ and d⁵ ions were too small, and the d⁷ and d⁸ ions of Co, Ni and Cu too large."], "members": [{"member": "S_O, S = 1/2", "note": "on site 4 of O's 4 kinds (3 In and 1 Zn at a mean 2.12 Å in the crystal); never the lowest charge", "HSE06": -7.86, "DD-PBE0": -7.94, "r²SCAN": -11.1, "PBEsol": -4.46}, {"member": "Se_O, S = 1/2", "note": "on site 2 of O's 4 kinds (1 Ga and 3 In at a mean 2.15 Å in the crystal); never the lowest charge", "HSE06": -6.18, "DD-PBE0": -6.12, "r²SCAN": -6.36, "PBEsol": -4.76}], "agreement": {"margin": 1.0, "all methods": {"on_each_member's_sign": {"agree": 2, "disagree": 0}, "on_each_pair's_order": {"agree": 0, "disagree": 0, "too_close_to_tell": 1}}, "DD-PBE0 against HSE06": {"on_each_member's_sign": {"agree": 2, "disagree": 0}, "on_each_pair's_order": {"agree": 1, "disagree": 0}, "mean_difference": -0.01, "mean_absolute_difference_as_percent_of_the_mean_size": 1.0, "mean_absolute_difference_in_changes_between_members_as_percent_of_their_mean_size": 8.3}, "r²SCAN against HSE06": {"on_each_member's_sign": {"agree": 2, "disagree": 0}, "on_each_pair's_order": {"agree": 1, "disagree": 0}, "mean_difference": -1.71, "mean_absolute_difference_as_percent_of_the_mean_size": 24.4, "mean_absolute_difference_in_changes_between_members_as_percent_of_their_mean_size": 182.1}, "PBEsol against HSE06": {"on_each_member's_sign": {"agree": 2, "disagree": 0}, "on_each_pair's_order": {"agree": 0, "disagree": 0, "too_close_to_tell": 1}, "mean_difference": 2.41, "mean_absolute_difference_as_percent_of_the_mean_size": 34.3, "mean_absolute_difference_in_changes_between_members_as_percent_of_their_mean_size": 117.9}}}]}